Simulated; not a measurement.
{"formula": "Ti4VGa3", "space_group": "I4/mcm", "property": "magnetocrystalline anisotropy and orbital moments", "method": {"name": "r²SCAN with spin–orbit coupling, in the projected form, by second variation, summed by tetrahedra, without the spins' canting", "program": "dft", "known_error": "On 20 ferromagnetic metals in our tests, given their measured structures and orders, it had the measured easy direction for 16 and the anisotropy constant within a factor of two for 10, but another order can reverse its sign. r²SCAN has no unique form for spins that can tilt. On 60 random magnets with small cells, in the DFT code but with smearing, older PAW data and coarser k-meshes, the spin–orbit part in its multicollinear form, which we trust less, differed from the projected form's by a median of 21%, and had the other sign for 6."}, "notes": ["The anisotropy is for 0 K, and includes the dipolar energy. We haven't tested the orbital moments against measurements.", "The remaining notes are on the crystal's structure and ground state.", "r²SCAN can give a metal moments that are too large, or that the real one lacks, and can choose the wrong order."], "caution": "Some of these results are doubtful; see the notes after them.", "structure": {"cell": {"a": 10.052, "c": 5.006}, "sites": [["Ti", "16k", 0.0801, 0.2256, 0], ["V", "4b", 0, 0.5, 0.25], ["Ga", "4a", 0, 0, 0.25], ["Ga", "8h", 0.1602, 0.6602, 0]], "relaxed_in": "r²SCAN", "starting_structure": "a guess, made by putting other elements into another crystal's structure, and relaxing or resizing it with learned potentials"}, "values": {"anisotropy_constant_MJ_per_m3": -0.0084, "anisotropy_energy_meV_per_magnetic_atom": -0.0066, "easy_plane_at_right_angles_to": "c", "direction_is_clear_of_the_k_point_error": false, "spin_magnetisation_T": 0.22, "orbital_moments_μB": {"spins along c": {"Ti": -0.009, "V": -0.025}, "spins along a": {"Ti": -0.01, "V": -0.019}}}, "ground_state": {"method": "r²SCAN", "program": "dft", "energy_above_hull_meV_per_atom": 0, "magnetic_order": "ferrimagnetic"}, "notes_on_the_results": {"notes": ["In the calculated order, spins are opposed in all of the V–V pairs at 2.50 Å. The real crystal's pattern can be another.", "Spin–orbit coupling is added to the collinear state by second variation. In r²SCAN the spin moments within atomic spheres are Ti 0.52; V 1.06 and −1.49 μB. The magnetic atoms are taken to be those of V.", "The spins come out lying in the plane at right angles to c. Along c they cost 0.0066 meV per magnetic atom more, so K = −0.0084 MJ/m³, to within about 0.0053 from the k-points and how they are summed. K is too near its error, so which direction is easier isn't settled.", "In meV per magnetic atom, the energy along a less that along c is made of +0.0110 from spin–orbit coupling in second variation with smearing, −0.0018 from removing the smearing and −0.0159 from the dipolar fields between the atoms (without a sample's shape). Half the change in each element's spin–orbit energy is Ti −0.0080, V +0.0073, Ga +0.0115. That splits what two elements cause together equally between them, and would add up to the first part if second order were exact.", "Orbital moments are means over a site's atoms, projected on orthogonalised (Löwdin) atomic orbitals, in second variation, and positive where parallel to the atom's spin.", "The anisotropy field 2|K|/M would be 0.096 T, but no field, magnetic hardness or energy product is given as a value, since K's sign isn't settled.", "The dipolar part is summed over the spin density of the run without spin–orbit coupling. It leaves out each atom's field on itself, taking an atom to be all the points that lie nearest to it. With touching spheres as the atoms, it would be −0.0175 meV per magnetic atom, in place of −0.0159.", "In its projected form, r²SCAN sees the spin density only along the direction that is being tested, so a tilt of the spins away from that direction has no exchange field. Symmetry lets the spins cant when they lie along some of these directions. The projected form leaves out the energy of that canting, which can exceed the whole anisotropy, and reverse its sign.", "The finest k-mesh has 1,536 points. The directions' energies are summed on it by tetrahedra, which have no smearing but converge more slowly with the k-mesh. The density, the spin and orbital moments and the elements' shares have a Gaussian smearing of 0.1 eV. The PAW data and the cutoff, of 429 eV, are the defaults of the DFT code.", "The remaining notes are on the crystal's structure and ground state.", "In its magnetic order, a distortion shifts atoms by up to 0.03 Å, which is averaged out in the structure that is given."]}, "run_times": {"this_property": ["r²SCAN single point (16 atoms, 192 k-points, spin-polarised): 39 s on 4 vCPUs (Intel Xeon).", "NumPy and SciPy, dipolar sum over the spin density: 7 s on 4 vCPUs (Intel Xeon).", "r²SCAN single point with force-theorem magnetic anisotropy, continued from the converged state (16 atoms, 192 k-points, 1,536-point k-mesh for the non-self-consistent bands, spin-polarised): 6.5 min on 4 vCPUs (Intel Xeon).", "Together these used 29 vCPU-minutes."]}}